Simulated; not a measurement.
{"material": "R-3m KLaTe₂(10-11) on R3c LiNbO₃(11-20)", "family": "junctions of semiconductors and insulators", "design": {"substrate": "LiNbO3", "film": "KLaTe2", "fit": 1}, "method": "One abrupt interface between two stoichiometric slabs in vacuum, at 0 K, with the film strained to the substrate. Indices are on the axes of each space group's standard setting. Each crystal was relaxed beforehand in r²SCAN+rVV10 in VASP. The learned potential PET-MAD ranked its faces and endings, and with D3 chose the arrangement, and but for magnetic metals and some other magnets set the film's thinning and inner displacements and each slab's far face, which DFT holds as they are. r²SCAN+rVV10 in our DFT code (PAW, 480 eV, dipole correction) relaxed up to 6 Å on each side of the interface, and the same atoms of each slab alone, for up to three pairs of endings. The values are those of the pair with the highest work of separation less the cost of its two cuts, which is the potential's less what the bare slabs gain in DFT. Band edges are those of the unstrained bulk crystals in HSE06, plus any spin–orbit shift from r²SCAN in VASP, lined up by the atoms' potentials in each slab's middle, and followed to the interface along any field there.", "check_against_measurements": {"summary": "The valence offsets were compared with published measurements on 103 pairs, whatever face was measured, and the conduction offsets on 40, many of them derived from measured gaps. They were 0.91 and 0.93 eV off (root mean square). Half of the valence offsets were within 0.38 eV, but 19 missed by over 1 eV, and the worst by 3.9 eV. Sorted afterwards, those with a face that is said to be made neutral by a partly filled plane, or with a warning of a field, did no better than predicting no change, and those with a gap of over 6 eV were about 1.2 eV off. The work and the dipole are unchecked. About a fifth of the library was added after this comparison: most of its magnets, ordered alloys and semimetals, every crystal of over 24 atoms, and those with Pr, Nd or a noble gas.", "properties": {"valence offset": {"bar": "missed, with a mean error in a change of 0.92 eV, against a bar of 0.35 and 1.76 for predicting no change", "least_change_taken_as_resolved": "0.95 eV"}, "conduction offset": {"bar": "missed, with a mean error in a change of 0.70 eV, against a bar of 0.35 and 1.42 for predicting no change", "least_change_taken_as_resolved": "0.95 eV"}}}, "known_limit": "Our DFT code often warns that a k-mesh, which is shifted off Γ, lacks the crystal's symmetry. For 107 bulk crystals with that warning, the HSE06 gaps were within 0.1 eV of VASP's. Its effect on the slabs is untested.", "warnings": ["Nothing tests how far the two crystals would react in time, or whether this interface could be grown. Other faces, endings or oxygen contents can give very different values."], "caution": "Some of these results are doubtful; see the notes after them.", "substrate": {"formula": "LiNbO3", "space_group": "R3c", "lattice_lengths_A": [5.112, 5.112, 13.817], "face": "(11-20)", "cells_in_the_ending": 1, "outer_planes_before_relaxing": "O, O at 0.7 Å, O at 1.0 Å, Li₂Nb₂ at 1.7 Å (the cut goes through a plane of O₃, and leaves it partly filled, with O)", "on_the_relaxed_bare_face": "each element's outermost atom lies at a depth of 0.0 Å for Li, 0.0 Å for O and 1.4 Å for Nb", "hse06_gap_eV": 5.04, "r2scan_rvv10_gap_without_spin_orbit_coupling_eV": 4.02, "spin_orbit_coupling_included": true, "bare_ionisation_energy_eV": 8.7, "bare_electron_affinity_eV": 3.67}, "film": {"formula": "KLaTe2", "space_group": "R-3m", "lattice_lengths_A": [4.692, 4.692, 24.261], "face": "(10-11)", "cells_in_the_ending": 2, "outer_planes_before_relaxing": "K, Te₂ at 1.0 Å, La₂ at 2.0 Å", "on_the_relaxed_bare_face": "each element's outermost atom lies at a depth of 0.0 Å for K, 0.8 Å for Te and 1.9 Å for La", "note": "The lattice lengths are the unstrained crystal's, and the bare levels the strained film's.", "hse06_gap_eV": 1.96, "r2scan_rvv10_gap_without_spin_orbit_coupling_eV": 1.93, "spin_orbit_coupling_included": true, "bare_ionisation_energy_eV": 4.66, "bare_electron_affinity_eV": 2.7}, "fit": "2 cells of KLaTe₂(10-11) on 2 of LiNbO₃(11-20), with [01-1-1] along [1-100], in 81.6 Å² and 200 atoms; the film is strained by +4.7% and +1.2% in the plane and −1.1% along its normal", "values": {"valence_offset_eV": 3.42, "conduction_offset_eV": 0.34, "work_of_separation_J_per_m2": 0.86, "shortest_distance_across_A": 2.29, "interface_dipole_eV": -0.63, "alignment": "staggered (type II), with the lower conduction edge in LiNbO₃ and the higher valence edge in KLaTe₂"}, "standard_errors": {}, "definitions": {"valence_offset_eV": "The film's valence edge less the substrate's.", "conduction_offset_eV": "The film's conduction edge less the substrate's.", "work_of_separation_J_per_m2": "The energy to part the interface into two relaxed slabs, with the film still strained.", "shortest_distance_across_A": "The shortest distance between an atom of the substrate and one of the film.", "interface_dipole_eV": "How far joining raises the film's levels against the substrate's, from where a common vacuum level puts them."}, "search": ["the learned potential PET-MAD, with D3's dispersion, relaxed 32 placings of 2 pairs of endings, and has a work of separation of 0.95 J/m² for this one", "LiNbO₃ ends, before relaxing and in one cell of its face, in O, O at 0.7 Å, O at 1.0 Å, Li₂Nb₂ at 1.7 Å (the cut goes through a plane of O₃, and leaves it partly filled, with O)", "KLaTe₂(10-11) is made neutral by a partly filled outer plane, and ends, before relaxing and in 2 cells of its face, in K, Te₂ at 1.0 Å, La₂ at 2.0 Å"], "other_endings": ["in the same DFT with LiNbO₃ ending in O₂, O at 0.3 Å, Li₂Nb₂ at 1.0 Å, O₂ at 1.8 Å, which ranks 0.14 J/m² behind: valence offset +3.40 eV, conduction offset +0.32 eV, dipole −0.64 eV and work of separation 0.86 J/m², with a bare ionisation energy of 8.70 eV for LiNbO₃ and La–O nearest across (its joined cell's furthest atom, of O, moved 2.44 Å; less sure, for a rearranged joined cell, a rearranged bare slab and the start of a reaction or of mixing)"], "bonding": "shortest distance across 2.29 Å (La–O, the film's atom first); contacts within 1.17 times their covalent radii and 0.7 Å of both atoms' shortest: La–O 2.5 per nm² at 2.29–2.41 Å, K–O 3.7 per nm² at 2.60–2.93 Å, K–Li 1.2 per nm² at 2.82 Å, Te–Nb 2.5 per nm² at 2.86–3.04 Å, Te–Li 2.5 per nm² at 2.98–3.03 Å", "structure": {"cell_A": [[-4.778, 7.455, 0.0], [-6.163, -7.455, 0.0], [0.0, 0.0, 53.76]], "symbols": "O O O Li Li Nb Nb O O O O O O Li Li Nb Nb O O O O O O Li Li Nb Nb O O O O O O Li Li Nb Nb O O O O O O Li Li Nb Nb O O O O O O Li Li Nb Nb O O O O O O Li Li Nb Nb O O O O O O Li Li Nb Nb O O O O O O Li Li Nb Nb O O O O O O Li Li Nb Nb O O O O O O Li Li Nb Nb O O O O O O Li Li Nb Nb O O O O O O Li Li Nb Nb O O O O O O Li Li Nb Nb O O O O O O Li Li Nb Nb O O O O O O Li Li Nb Nb O O O K Te Te La La Te Te K K Te Te La La Te Te K K Te Te La La Te Te K K Te Te La La Te Te K K Te Te La La Te Te K", "substrate_atoms": 160, "positions_from_the_learned_potential_A": [[-7.0, -5.29, 6.56], [-6.82, -1.13, 7.21], [-4.29, 4.06, 7.44], [-2.48, 3.81, 8.3], [-2.69, -0.14, 8.18], [-5.17, 2.28, 7.85], [-4.67, 5.88, 8.09], [-4.6, 0.36, 8.05], [-8.81, -1.86, 9.03], [-7.07, -4.64, 9.16], [-3.61, 2.66, 9.62], [-6.06, -1.88, 9.78], [-2.03, 0.35, 10.01], [-5.57, -0.02, 10.84], [-5.11, 3.65, 10.63], [-8.02, -1.61, 10.7], [-2.22, 2.11, 10.68], [-7.94, -3.37, 11.34], [-6.43, -5.66, 11.59], [-9.47, -0.94, 11.68], [-6.72, -0.96, 12.26], [-3.02, 1.79, 12.34], [-4.49, 4.07, 12.59], [-8.55, -3.73, 13.25], [-2.73, 0.0, 13.25], [-4.92, 2.1, 13.25], [-4.58, 5.83, 13.25], [-4.84, 0.35, 13.91], [-8.84, -1.94, 14.15], [-7.07, -4.7, 14.24], [-3.65, 2.76, 14.82], [-6.11, -1.94, 14.9], [-2.1, 0.35, 15.14], [-5.47, 0.0, 15.81], [-5.12, 3.73, 15.81], [-8.0, -1.62, 15.81], [-2.19, 2.1, 15.81], [-7.92, -3.38, 16.47], [-6.45, -5.66, 16.71], [-9.46, -0.97, 16.8], [-6.73, -0.97, 17.37], [-3.03, 1.79, 17.46], [-4.49, 4.07, 17.7], [-8.55, -3.73, 18.36], [-2.73, 0.0, 18.36], [-4.92, 2.1, 18.36], [-4.58, 5.83, 18.36], [-4.84, 0.35, 19.03], [-8.84, -1.94, 19.26], [-7.07, -4.7, 19.35], [-3.65, 2.76, 19.93], [-6.11, -1.94, 20.02], [-2.1, 0.35, 20.25], [-5.47, 0.0, 20.92], [-5.12, 3.73, 20.92], [-8.0, -1.62, 20.92], [-2.19, 2.1, 20.92], [-7.92, -3.38, 21.58], [-6.43, -5.72, 21.8], [-9.46, -0.95, 21.94], [-6.75, -0.95, 22.49], [-3.02, 1.78, 22.57], [-4.51, 4.11, 22.85], [-2.45, 3.7, 23.53], [-2.75, 0.04, 23.44], [-4.86, 2.09, 23.55], [-4.55, 5.86, 23.47], [-4.8, 0.3, 24.16], [-8.81, -1.88, 24.44], [-7.12, -4.81, 24.43], [-3.7, 2.75, 25.0], [-6.07, -1.83, 25.15], [-2.27, 0.26, 25.39], [-5.25, -0.3, 26.14], [-4.9, 3.92, 26.01], [-8.03, -1.6, 26.13], [-2.01, 2.02, 26.07], [-7.69, -3.4, 26.56], [-9.56, -1.26, 27.15], [-6.73, -5.97, 27.01], [-6.31, 2.17, 6.56], [-1.35, -1.13, 7.21], [-4.98, -3.4, 7.44], [-3.17, -3.65, 8.3], [-8.16, -0.14, 8.18], [-5.86, -5.18, 7.85], [-5.37, -1.57, 8.09], [-10.07, 0.36, 8.05], [-3.34, -1.86, 9.03], [-6.38, 2.82, 9.16], [-4.3, -4.79, 9.62], [-5.37, 5.58, 9.78], [-7.5, 0.35, 10.01], [-0.1, -0.02, 10.84], [-5.8, -3.81, 10.63], [-2.55, -1.61, 10.7], [-7.69, 2.11, 10.68], [-7.25, 4.09, 11.34], [-5.74, 1.8, 11.59], [-4.0, -0.94, 11.68], [-1.25, -0.96, 12.26], [-8.49, 1.79, 12.34], [-5.18, -3.38, 12.59], [-7.86, 3.73, 13.25], [-8.2, 0.0, 13.25], [-5.61, -5.35, 13.25], [-5.27, -1.62, 13.25], [-10.31, 0.35, 13.91], [-3.37, -1.94, 14.15], [-6.38, 2.76, 14.24], [-4.34, -4.7, 14.82], [-5.41, 5.52, 14.9], [-7.57, 0.35, 15.14], [-10.94, 0.0, 15.81], [-5.81, -3.73, 15.81], [-2.53, -1.62, 15.81], [-7.66, 2.1, 15.81], [-7.22, 4.07, 16.47], [-5.76, 1.79, 16.71], [-3.99, -0.97, 16.8], [-1.26, -0.97, 17.37], [-8.5, 1.79, 17.46], [-5.18, -3.38, 17.7], [-7.86, 3.73, 18.36], [-8.2, 0.0, 18.36], [-5.61, -5.35, 18.36], [-5.27, -1.62, 18.36], [-10.31, 0.35, 19.03], [-3.37, -1.94, 19.26], [-6.38, 2.76, 19.35], [-4.34, -4.7, 19.93], [-5.41, 5.52, 20.02], [-7.57, 0.35, 20.25], [-10.94, 0.0, 20.92], [-5.81, -3.73, 20.92], [-2.53, -1.62, 20.92], [-7.66, 2.1, 20.92], [-7.22, 4.07, 21.58], [-5.77, 1.82, 21.85], [-4.01, -0.98, 21.91], [-1.26, -0.95, 22.52], [-8.49, 1.83, 22.63], [-5.26, -3.41, 22.88], [-7.81, 3.67, 23.36], [-8.18, -0.01, 23.56], [-5.59, -5.39, 23.4], [-5.29, -1.59, 23.45], [-10.22, 0.38, 24.18], [-3.39, -2.11, 24.27], [-6.45, 2.62, 24.45], [-4.49, -4.69, 25.29], [-5.3, 5.68, 25.2], [-7.49, 0.36, 25.67], [-10.73, -0.04, 26.08], [-6.06, -3.62, 25.52], [-2.55, -1.72, 25.85], [-7.67, 2.24, 26.02], [-6.81, 4.01, 26.56], [-3.82, -1.28, 26.99], [-7.96, 2.02, 27.83], [-7.09, -1.17, 47.2], [-3.8, -0.83, 46.48], [-6.8, -4.5, 46.47], [-0.99, 0.01, 45.35], [-3.97, -3.74, 45.27], [-8.73, 0.45, 44.5], [-5.66, 4.29, 44.44], [-5.23, 0.64, 43.54], [-8.35, -3.18, 43.52], [-1.81, 0.75, 42.41], [-4.9, -3.0, 42.4], [-9.64, 1.29, 41.48], [-6.56, 5.02, 41.48], [-6.6, 1.86, 40.47], [-9.68, -1.87, 40.47], [-3.14, 1.99, 39.5], [-6.23, -1.73, 39.5], [-5.86, -5.32, 38.53], [-2.78, -1.59, 38.53], [-7.58, 2.7, 37.52], [-4.5, 6.43, 37.52], [-4.54, 3.26, 36.51], [-7.62, -0.46, 36.51], [-7.25, -4.05, 35.54], [-4.17, -0.33, 35.54], [-3.8, -3.92, 34.57], [-0.72, -0.19, 34.57], [-5.53, 4.11, 33.56], [-8.61, 0.38, 33.56], [-8.68, -2.73, 32.49], [-5.57, 1.0, 32.62], [-5.19, -2.48, 31.69], [-2.21, 1.11, 31.4], [-6.53, 5.03, 30.66], [-9.72, 1.25, 30.78], [-9.7, -1.75, 29.44], [-6.67, 1.94, 29.67], [-6.64, -1.11, 28.83], [-3.77, 2.43, 28.37], [-5.46, -4.11, 28.25]], "relaxed_positions_A": [[-7.0, -5.29, 6.56], [-6.82, -1.13, 7.21], [-4.29, 4.06, 7.44], [-2.48, 3.81, 8.3], [-2.69, -0.14, 8.18], [-5.17, 2.28, 7.85], [-4.67, 5.88, 8.09], [-4.6, 0.36, 8.05], [-8.81, -1.86, 9.03], [-7.07, -4.64, 9.16], [-3.61, 2.66, 9.62], [-6.06, -1.88, 9.78], [-2.03, 0.35, 10.01], [-5.57, -0.02, 10.84], [-5.11, 3.65, 10.63], [-8.02, -1.61, 10.7], [-2.22, 2.11, 10.68], [-7.94, -3.37, 11.34], [-6.43, -5.66, 11.59], [-9.47, -0.94, 11.68], [-6.72, -0.96, 12.26], [-3.02, 1.79, 12.34], [-4.49, 4.07, 12.59], [-8.55, -3.73, 13.25], [-2.73, 0.0, 13.25], [-4.92, 2.1, 13.25], [-4.58, 5.83, 13.25], [-4.84, 0.35, 13.91], [-8.84, -1.94, 14.15], [-7.07, -4.7, 14.24], [-3.65, 2.76, 14.82], [-6.11, -1.94, 14.9], [-2.1, 0.35, 15.14], [-5.47, 0.0, 15.81], [-5.12, 3.73, 15.81], [-8.0, -1.62, 15.81], [-2.19, 2.1, 15.81], [-7.92, -3.38, 16.47], [-6.45, -5.66, 16.71], [-9.46, -0.97, 16.8], [-6.73, -0.97, 17.37], [-3.03, 1.79, 17.46], [-4.49, 4.07, 17.7], [-8.55, -3.73, 18.36], [-2.73, 0.0, 18.36], [-4.92, 2.1, 18.36], [-4.58, 5.83, 18.36], [-4.84, 0.35, 19.03], [-8.84, -1.94, 19.26], [-7.07, -4.7, 19.35], [-3.65, 2.76, 19.93], [-6.11, -1.94, 20.02], [-2.1, 0.35, 20.25], [-5.47, 0.0, 20.92], [-5.12, 3.73, 20.92], [-8.0, -1.62, 20.92], [-2.19, 2.1, 20.92], [-7.92, -3.38, 21.58], [-6.45, -5.7, 21.79], [-9.47, -0.97, 21.91], [-6.76, -0.95, 22.48], [-3.03, 1.76, 22.55], [-4.52, 4.1, 22.85], [-2.45, 3.71, 23.56], [-2.74, 0.02, 23.48], [-4.88, 2.09, 23.56], [-4.56, 5.85, 23.48], [-4.78, 0.28, 24.14], [-8.83, -1.88, 24.43], [-7.15, -4.81, 24.44], [-3.69, 2.74, 24.98], [-6.1, -1.84, 25.14], [-2.32, 0.24, 25.52], [-5.28, -0.35, 26.22], [-4.84, 3.94, 26.09], [-8.08, -1.61, 26.15], [-2.04, 2.03, 26.14], [-7.72, -3.4, 26.56], [-9.63, -1.33, 27.14], [-6.68, -5.91, 26.96], [-6.31, 2.17, 6.56], [-1.35, -1.13, 7.21], [-4.98, -3.4, 7.44], [-3.17, -3.65, 8.3], [-8.16, -0.14, 8.18], [-5.86, -5.18, 7.85], [-5.37, -1.57, 8.09], [-10.07, 0.36, 8.05], [-3.34, -1.86, 9.03], [-6.38, 2.82, 9.16], [-4.3, -4.79, 9.62], [-5.37, 5.58, 9.78], [-7.5, 0.35, 10.01], [-0.1, -0.02, 10.84], [-5.8, -3.81, 10.63], [-2.55, -1.61, 10.7], [-7.69, 2.11, 10.68], [-7.25, 4.09, 11.34], [-5.74, 1.8, 11.59], [-4.0, -0.94, 11.68], [-1.25, -0.96, 12.26], [-8.49, 1.79, 12.34], [-5.18, -3.38, 12.59], [-7.86, 3.73, 13.25], [-8.2, 0.0, 13.25], [-5.61, -5.35, 13.25], [-5.27, -1.62, 13.25], [-10.31, 0.35, 13.91], [-3.37, -1.94, 14.15], [-6.38, 2.76, 14.24], [-4.34, -4.7, 14.82], [-5.41, 5.52, 14.9], [-7.57, 0.35, 15.14], [-10.94, 0.0, 15.81], [-5.81, -3.73, 15.81], [-2.53, -1.62, 15.81], [-7.66, 2.1, 15.81], [-7.22, 4.07, 16.47], [-5.76, 1.79, 16.71], [-3.99, -0.97, 16.8], [-1.26, -0.97, 17.37], [-8.5, 1.79, 17.46], [-5.18, -3.38, 17.7], [-7.86, 3.73, 18.36], [-8.2, 0.0, 18.36], [-5.61, -5.35, 18.36], [-5.27, -1.62, 18.36], [-10.31, 0.35, 19.03], [-3.37, -1.94, 19.26], [-6.38, 2.76, 19.35], [-4.34, -4.7, 19.93], [-5.41, 5.52, 20.02], [-7.57, 0.35, 20.25], [-10.94, 0.0, 20.92], [-5.81, -3.73, 20.92], [-2.53, -1.62, 20.92], [-7.66, 2.1, 20.92], [-7.22, 4.07, 21.58], [-5.78, 1.82, 21.84], [-4.01, -0.99, 21.89], [-1.27, -0.95, 22.51], [-8.51, 1.83, 22.6], [-5.26, -3.41, 22.87], [-7.83, 3.67, 23.37], [-8.17, 0.01, 23.57], [-5.63, -5.37, 23.42], [-5.3, -1.59, 23.46], [-10.23, 0.38, 24.16], [-3.38, -2.09, 24.27], [-6.47, 2.56, 24.44], [-4.5, -4.68, 25.25], [-5.32, 5.69, 25.18], [-7.55, 0.35, 25.67], [-10.76, -0.04, 26.08], [-6.07, -3.63, 25.58], [-2.58, -1.75, 25.89], [-7.71, 2.23, 26.03], [-6.79, 3.97, 26.52], [-3.91, -1.44, 27.01], [-8.02, 2.05, 27.82], [-7.13, -1.17, 47.24], [-3.84, -0.83, 46.52], [-6.84, -4.5, 46.5], [-1.04, 0.02, 45.38], [-4.01, -3.74, 45.31], [-8.77, 0.46, 44.54], [-5.7, 4.29, 44.48], [-5.27, 0.65, 43.58], [-8.39, -3.17, 43.56], [-1.85, 0.75, 42.45], [-4.94, -3.0, 42.43], [-9.68, 1.3, 41.52], [-6.6, 5.03, 41.52], [-6.64, 1.86, 40.51], [-9.72, -1.87, 40.51], [-3.19, 2.0, 39.53], [-6.27, -1.73, 39.53], [-5.9, -5.32, 38.56], [-2.82, -1.59, 38.56], [-7.62, 2.7, 37.55], [-4.54, 6.43, 37.55], [-4.58, 3.27, 36.54], [-7.66, -0.46, 36.54], [-7.29, -4.05, 35.57], [-4.21, -0.32, 35.57], [-3.85, -3.91, 34.6], [-0.76, -0.18, 34.6], [-5.57, 4.11, 33.59], [-8.65, 0.38, 33.59], [-8.71, -2.74, 32.47], [-5.6, 1.0, 32.62], [-5.23, -2.46, 31.75], [-2.24, 1.11, 31.48], [-6.58, 5.07, 30.58], [-9.78, 1.26, 30.78], [-9.73, -1.75, 29.51], [-6.75, 1.96, 29.73], [-6.68, -1.07, 28.81], [-3.77, 2.38, 28.39], [-5.46, -4.06, 28.3]], "largest_force_eV_per_A": 0.026}, "notes_on_the_results": {"warnings": ["LiNbO₃'s bare levels, and so the dipole, are those of its partly filled plane, and may be far from a real surface's. So may the line-up, where the crystals hardly bond.", "KLaTe₂'s bare levels, and so the dipole, are those of its partly filled plane, and may be far from a real surface's. So may the line-up, where the crystals hardly bond.", "The joined cell has rearranged, moving an atom of O in LiNbO₃ by 2.6 Å and an atom of K in KLaTe₂ by 1.4 Å, and another search could end elsewhere.", "Alone, the slab of LiNbO₃ has rearranged, moving an atom of Li by 1.9 Å. Its bare levels are that slab's, and the work is measured against it."]}, "run_times": ["structure search with the learned potential PET-MAD and D3 (200 atoms): 581 s on 16 vCPUs (AMD EPYC).", "r²SCAN+rVV10 potentials and edges of a bulk crystal in our DFT code, 2 runs (4 to 10 atoms): 5 to 6 s each on 16 vCPUs (AMD EPYC).", "HSE06 band edges of a bulk crystal in our DFT code, 2 runs (4 to 10 atoms): 9 s each on 16 vCPUs (AMD EPYC).", "r²SCAN+rVV10 relaxation of a slab in our DFT code, 5 runs (40 to 200 atoms): 41 to 1,626 s each on 16 vCPUs (AMD EPYC, Intel Xeon).", "r²SCAN+rVV10 single point of a slab in our DFT code, 5 runs (40 to 200 atoms): 81 to 347 s each on 16 vCPUs (AMD EPYC, Intel Xeon)."]}